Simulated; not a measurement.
{"formula": "K4RaU3O12", "space_group": "R-3m", "property": "effective masses", "method": {"name": "r²SCAN without spin–orbit coupling or phonons, as the bare bands' conductivity masses, averaged over each edge's carriers at 300 K", "program": "The DFT code and BoltzTraP2 26.3.1"}, "notes": ["A carrier's mass is the harmonic mean over directions.", "The distance to the next band is the least at one k-point, among the states within 0.1 eV of the edge.", "A density-of-states mass gives the effective density of states at 300 K, and can lie under the conductivity mass where a band isn't parabolic.", "Values are capped at 50 mₑ. A heavier mass is only rough, and the interpolation's noise can make it far too light.", "In reality an actinide's 5f bands are much changed by spin–orbit coupling and by correlation, which are left out, so the figures for any edge that is made of them are only a rough guide.", "Coordinates of k are in the reciprocal axes of the conventional cell.", "The remaining notes are on the crystal's structure and ground state.", "Nearly all the compounds of Ra from which the hull is built are copies of like elements' compounds, so a missing competing phase is likelier than usual.", "Where empty 5f levels set the gap, that in r²SCAN can be far narrower than a hybrid functional's, and we haven't tested it against measurement.", "With spin–orbit coupling a gap in r²SCAN is usually too narrow, so it needn't be nearer the real one than the gap without."], "caution": "Some of these results are doubtful; see the notes after them.", "structure": {"cell": {"a": 12.35, "c": 7.775}, "sites": [["K", "3a", 0, 0, 0], ["K", "9d", 0.5, 0, 0.5], ["Ra", "3b", 0, 0, 0.5], ["U", "9e", 0.5, 0, 0], ["O", "18g", 0.249, 0, 0.5], ["O", "18h", 0.0916, 0.9084, 0.2041]], "relaxed_in": "r²SCAN", "starting_structure": "a guess, made by putting other elements into another crystal's structure, with its cell estimated from like compounds, by learned potentials and a fit to DFT's volumes"}, "values": {"electron_mass_mₑ": "over 50", "electron_masses_by_direction_mₑ": {"in the ab plane": 49, "along c": "over 50"}, "electron_density_of_states_mass_mₑ": 19, "effective_density_of_conduction_states_at_300_K_per_cm3": 2.1e+21, "conduction_bottom_at": "zone-boundary point k = (0, 1, 0.5)", "distance_to_the_next_conduction_band_eV": 0.0, "hole_mass_mₑ": 3.7, "hole_masses_by_direction_mₑ": {"in the ab plane": 4.2, "along c": 3.0}, "hole_density_of_states_mass_mₑ": 5.3, "effective_density_of_valence_states_at_300_K_per_cm3": 3.1e+20, "valence_top_at": "Γ", "distance_to_the_next_valence_band_eV": 0.0}, "ground_state": {"method": "r²SCAN", "program": "dft", "energy_above_hull_meV_per_atom": 4, "magnetic_order": "none"}, "notes_on_the_results": {"notes": ["Electrons, whose edge lies at the zone-boundary point k = (0, 1, 0.5): 48.8 mₑ in the ab plane and 79 along c, with a harmonic mean of 56. Their density-of-states mass, with all bands and valleys, is 18.8 mₑ. At the edge's own wavevector, the next band lies 0.05 eV higher. Among the states within 0.1 eV of the edge, that vertical distance falls to zero.", "Two bands meet at the valence top, to within 5 meV."], "on_the_method": {"known_error": "We have no test on bands as narrow as its electrons' and holes', whose masses depend strongly on the functional, and whose real carriers often hop as small polarons."}}, "run_times": {"this_property": ["r²SCAN single point with band energies (20 atoms, 3×3×3 k-mesh, bands at 26 k-points): 30 s on 4 vCPUs (Intel Xeon).", "r²SCAN single point with band energies, 4 runs (20 atoms, 3×3×3 k-mesh): from 9 s (bands at 79 k-points) to 99 s (bands at 320 k-points) on 16 vCPUs, summing to 3.4 min.", "BoltzTraP2, band interpolation and Boltzmann transport (20 atoms, 13 bands, 229 irreducible k-points): 5 s on 4 vCPUs (AMD EPYC).", "Together these used 56 vCPU-minutes."]}}